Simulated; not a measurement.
{"formula": "K2VP2S7", "space_group": "C2/m", "property": "effective masses", "method": {"name": "r²SCAN+rVV10 without spin–orbit coupling or phonons, as the bare bands' conductivity masses, averaged over each edge's carriers at 300 K", "program": "The DFT code and BoltzTraP2 26.3.1"}, "notes": ["A carrier's mass is the harmonic mean over directions.", "The distance to the next band is the least at one k-point, among the states within 0.1 eV of the edge.", "The moments are held in their order, which a real crystal may have lost at 300 K. Another order, even of nearly the same energy, can halve or double a heavy mass.", "Values are capped at 50 mₑ. A heavier mass is only rough, and the interpolation's noise can make it far too light.", "Coordinates of k are in the reciprocal axes of the conventional cell.", "The remaining notes are on the crystal's structure and ground state.", "Without a U, the gap in r²SCAN+rVV10 of a compound with moments on an open d shell can be several times too narrow.", "r²SCAN+rVV10 can choose the wrong magnetic order, or give one to a crystal that really has none."], "caution": "Some of these results are doubtful; see the notes after them.", "values": {"electron_mass_mₑ": 13, "electron_masses_by_direction_mₑ": {"at 24° from the normal to the ab plane": 6.4, "along b": 20, "along [10−1]": 44}, "electron_density_of_states_mass_mₑ": 8.3, "effective_density_of_conduction_states_at_300_K_per_cm3": 6e+20, "conduction_bottom_at": "Γ", "distance_to_the_next_conduction_band_of_its_spin_eV": 1.09, "hole_mass_mₑ": 8.5, "hole_masses_by_direction_mₑ": {"along b": 4.6, "along c": 8.0, "normal to the bc plane": "over 50"}, "hole_density_of_states_mass_mₑ": 6.5, "effective_density_of_valence_states_at_300_K_per_cm3": 4.1e+20, "valence_top_at": "zone-boundary point k = (1, 0, 0)", "distance_to_the_next_valence_band_of_its_spin_eV": 0.18}, "structure": {"cell": {"a": 14.213, "b": 10.305, "c": 8.476, "beta": 110.06}, "sites": [["K", "8j", 0.17, 0.219, 0.6645], ["V", "4g", 0, 0.3192, 0], ["P", "4i", 0.0594, 0, 0.9411], ["P", "4i", 0.3923, 0, 0.6859], ["S", "4i", 0.0046, 0, 0.6925], ["S", "4i", 0.2673, 0, 0.4865], ["S", "4i", 0.3704, 0, 0.9195], ["S", "8j", 0.0286, 0.3316, 0.2971], ["S", "8j", 0.1372, 0.1664, 0.0375]], "relaxed_in": "r²SCAN+rVV10", "starting_structure": "a guess, made by putting other elements into another crystal's structure, and relaxing or resizing it with learned potentials"}, "ground_state": {"method": "r²SCAN+rVV10", "program": "dft", "energy_above_hull_meV_per_atom": 0, "magnetic_order": "antiferromagnetic"}, "notes_on_the_results": {"notes": ["Holes, whose edge lies at the zone-boundary point k = (1, 0, 0): 4.59 mₑ along b, 8.04 along c and 89 normal to the bc plane, with a harmonic mean of 8.49. Their density-of-states mass, with all bands and valleys, is 6.45 mₑ. At the edge's own wavevector, the next band of its spin lies 0.39 eV lower. Among the states within 0.1 eV of the edge, that vertical distance falls to about 0.18 eV.", "HSE06 puts the valence top at Γ, so the holes' masses may differ from these.", "The gap of these bands, 0.76 eV, is well under HSE06's, 2.12, but HSE06 can overstate the gaps of such compounds, so either may be the nearer."], "on_the_method": {"known_error": "We have no test on magnets or on bands as narrow as its electrons' and holes', whose masses depend strongly on the functional, and whose real carriers often hop as small polarons."}}, "run_times": {"this_property": ["r²SCAN+rVV10 single point with band energies, 4 runs (24 atoms, 75 k-points, spin-polarised): from 51 s (bands at 32 k-points) to 7.0 min (bands at 320 k-points) on 16 vCPUs (Intel Xeon), summing to 16 min.", "BoltzTraP2, band interpolation and Boltzmann transport (24 atoms, 8 bands, 183 irreducible k-points): 2 s on 4 vCPUs (AMD EPYC).", "Together these used 4.3 vCPU-hours."]}}